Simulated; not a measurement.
{"series": "Selective deposition: Hf(NMe₂)₄ [tetrakis(dimethylamido)hafnium] on a layer of each inhibitor on bare Pt(111)", "what_changes": "the inhibitor", "about": "These values are gathered from the members' own records, and the series may have further members that aren't given here. A pair of members is compared in the methods that have both. The methods disagree on it if two put it in opposite orders, each by more than any stated margin, and it's otherwise too close to tell if one is within that margin. Signs are counted likewise. A percentage is null where the mean size is within the margin. Agreement between methods doesn't show that they're right.", "quantities": [{"quantity": "the whole precursor's adsorption energy on the full layer, in eV", "methods_and_checks": ["Plane-wave PAW DFT on slabs in the DFT code. Learned potentials proposed the structures, r²SCAN+rVV10 converged them, and any other method is a single point on those. Energies have no zero-point terms. Each member has the fastest of its searched reactions, by transition-state theory at 250 °C and 10 Pa, so the sort can change along the series. A product can fall back until its by-product leaves, or until a further step uses it up, which is assumed to take a second. An H atom that splits off an arriving molecule on a metal is assumed not to return. The layer is one packing in a small periodic cell, on an ideal slab, and a missing molecule repeats in every cell. A real layer has a range of gaps, and boundaries and dirt, and can spread aside to make room. A co-reactant can also change it, as by hydrolysing a silane's remaining ligands. So these numbers don't say whether a real film grows. No barrier in a layer has been checked against a measurement. Forty cases on layers were searched again, from another seed and with twice the effort. In r²SCAN+rVV10, 76 bound states moved by 0.06 eV on average (5% of the binding), and three were lower by 0.2 to 0.9 eV. 126 reactions' tops moved by 0.15 eV (13% of their mean distance from the gas's level): 12 were lower by 0.2 to 1.3 eV, and 14 higher by 0.2 to 1.0. So the fastest rate at 250 °C moved over a hundredfold on 17 of 75 faces. Both searches share their potentials and their rules for sites, and can miss the same path. These are calculated steps on ideal slabs, and no forecast of whether or where a film grows, even where the methods agree. A rule that we built on such steps called 22 of 50 published cases of selective deposition rightly (44%), where always saying “no selectivity” gets 25."], "members": [{"member": "BuPO₃H₂ [butylphosphonic acid]", "r²SCAN+rVV10": -1.19, "rev-vdW-DF2": -1.02, "optB88-vdW": -1.38}, {"member": "BuSH [butanethiol]", "r²SCAN+rVV10": -0.62, "rev-vdW-DF2": -0.52, "optB88-vdW": -0.82}, {"member": "Hacac [acetylacetone (enol)]", "r²SCAN+rVV10": -0.87, "rev-vdW-DF2": -0.68, "optB88-vdW": -1.03}, {"member": "Si(nPr)(OMe)₃ [trimethoxy(propyl)silane]", "r²SCAN+rVV10": -0.96, "rev-vdW-DF2": -0.6, "optB88-vdW": -1.01}, {"member": "SiMe₂(NMe₂)₂ [bis(dimethylamino)dimethylsilane]", "r²SCAN+rVV10": -1.64, "rev-vdW-DF2": -0.97, "optB88-vdW": -1.31}, {"member": "SiMe₃(NMe₂) [(dimethylamino)trimethylsilane]", "r²SCAN+rVV10": -0.79, "rev-vdW-DF2": -0.62, "optB88-vdW": -0.95}, {"member": "aniline", "r²SCAN+rVV10": -1.26, "rev-vdW-DF2": -1.0, "optB88-vdW": -1.3}, {"member": "butanal", "r²SCAN+rVV10": -0.63, "rev-vdW-DF2": -0.53, "optB88-vdW": -0.81}, {"member": "hexyne [3-hexyne]", "r²SCAN+rVV10": -0.78, "rev-vdW-DF2": -0.66, "optB88-vdW": -0.96}, {"member": "pyridine", "r²SCAN+rVV10": -0.71, "rev-vdW-DF2": -0.58, "optB88-vdW": -0.87}]}, {"quantity": "the energy of the fastest reaction's top on the full layer, from the reactants, in eV"}, {"quantity": "the whole precursor's adsorption energy on the layer with one molecule missing, in eV", "methods_and_checks": ["Plane-wave PAW DFT on slabs in the DFT code. Learned potentials proposed the structures, r²SCAN+rVV10 converged them, and any other method is a single point on those. Energies have no zero-point terms. Each member has the fastest of its searched reactions, by transition-state theory at 250 °C and 10 Pa, so the sort can change along the series. A product can fall back until its by-product leaves, or until a further step uses it up, which is assumed to take a second. An H atom that splits off an arriving molecule on a metal is assumed not to return. The layer is one packing in a small periodic cell, on an ideal slab, and a missing molecule repeats in every cell. A real layer has a range of gaps, and boundaries and dirt, and can spread aside to make room. A co-reactant can also change it, as by hydrolysing a silane's remaining ligands. So these numbers don't say whether a real film grows. No barrier in a layer has been checked against a measurement. Forty cases on layers were searched again, from another seed and with twice the effort. In r²SCAN+rVV10, 76 bound states moved by 0.06 eV on average (5% of the binding), and three were lower by 0.2 to 0.9 eV. 126 reactions' tops moved by 0.15 eV (13% of their mean distance from the gas's level): 12 were lower by 0.2 to 1.3 eV, and 14 higher by 0.2 to 1.0. So the fastest rate at 250 °C moved over a hundredfold on 17 of 75 faces. Both searches share their potentials and their rules for sites, and can miss the same path. These are calculated steps on ideal slabs, and no forecast of whether or where a film grows, even where the methods agree. A rule that we built on such steps called 22 of 50 published cases of selective deposition rightly (44%), where always saying “no selectivity” gets 25."], "members": [{"member": "BuPO₃H₂ [butylphosphonic acid]", "r²SCAN+rVV10": -1.35, "rev-vdW-DF2": -1.19, "optB88-vdW": -1.52}, {"member": "BuSH [butanethiol]", "r²SCAN+rVV10": -0.76, "rev-vdW-DF2": -0.69, "optB88-vdW": -1.17}, {"member": "Hacac [acetylacetone (enol)]", "r²SCAN+rVV10": -1.34, "rev-vdW-DF2": -1.04, "optB88-vdW": -1.35}, {"member": "Si(nPr)(OMe)₃ [trimethoxy(propyl)silane]", "r²SCAN+rVV10": -3.52, "rev-vdW-DF2": -2.73, "optB88-vdW": -3.09}, {"member": "SiMe₂(NMe₂)₂ [bis(dimethylamino)dimethylsilane]", "r²SCAN+rVV10": -3.46, "rev-vdW-DF2": -2.65, "optB88-vdW": -2.85}, {"member": "SiMe₃(NMe₂) [(dimethylamino)trimethylsilane]", "r²SCAN+rVV10": -3.42, "rev-vdW-DF2": -2.63, "optB88-vdW": -2.91}, {"member": "aniline", "r²SCAN+rVV10": -2.73, "rev-vdW-DF2": -1.95, "optB88-vdW": -2.17}, {"member": "butanal", "r²SCAN+rVV10": -0.79, "rev-vdW-DF2": -0.54, "optB88-vdW": -0.93}, {"member": "hexyne [3-hexyne]", "r²SCAN+rVV10": -1.14, "rev-vdW-DF2": -0.9, "optB88-vdW": -1.24}, {"member": "pyridine", "r²SCAN+rVV10": -0.98, "rev-vdW-DF2": -0.67, "optB88-vdW": -1.07}]}, {"quantity": "the energy of the fastest reaction's top on the layer with one molecule missing, from the reactants, in eV"}]}